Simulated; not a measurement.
{"series": "Adsorption of oxidants on bare amorphous Al₂O₃", "what_changes": "the oxidant", "about": "These values are gathered from the members' own records, and the series may have further members that aren't given here. A pair of members is compared in the methods that have both. The methods disagree on it if two put it in opposite orders, each by more than any stated margin, and it's otherwise too close to tell if one is within that margin. Signs are counted likewise. A percentage is null where the mean size is within the margin. Agreement between methods doesn't show that they're right.", "quantities": [{"quantity": "adsorption energy, in eV", "methods_and_checks": ["Plane-wave PAW DFT, with one adsorbate in a periodic slab's cell. A learned potential proposed the poses, r²SCAN+rVV10 relaxed the best, and the other functionals took its lowest structure, which they relaxed again on metals and left as it was elsewhere, so another form may be lower in them. Each value is for the lowest structure found in which the adsorbate stays whole, counted from the clean slab and the free adsorbate, and is negative for binding. A member that reacted in every start, or in effect in its lowest structure, is missing. Reactions weren't searched for and no barrier was calculated, so a member with no remark on a lower product may be only metastable too. Members can also differ in their cell, as each one's coverage shows, and unlike surfaces in their slab's thickness and in how fully they're ended."], "members": [{"member": "H2O", "note": "0.9 per nm²; O bonded to the surface's Al at 1.99 Å, hydrogen-bonded; the search also met a lower product of a reaction, at -2.18 eV in r²SCAN+rVV10; its class is unchecked against measurements. ", "rev-vdW-DF2": -1.19, "RPBE-D3": -1.12, "HSE06-D3": -1.24, "ωB97M-V": -1.31}, {"member": "O2", "note": "0.9 per nm²; O bonded to the surface's Al at 2.23 Å; its class is unchecked against measurements. ", "r²SCAN+rVV10": -0.26, "rev-vdW-DF2": -0.22, "RPBE-D3": -0.15, "HSE06-D3": -0.15, "ωB97M-V": -0.18}, {"member": "O3", "note": "0.9 per nm²; O bonded to the surface's Al at 1.87 Å; its class is unchecked against measurements. ", "rev-vdW-DF2": -1.05, "RPBE-D3": -0.83, "HSE06-D3": -0.91, "ωB97M-V": -0.79}]}]}